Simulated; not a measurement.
{"formula": "Y4Pt5Zn", "space_group": "C2/m", "property": "plasma frequency and Fermi velocity", "method": {"name": "r²SCAN", "program": "The DFT code and BoltzTraP2 26.3.1", "known_error": "In our tests on 28 metals, its plasma frequencies missed the measured ones by 13% in the median and were mostly too high, most of all in the magnets Fe and FeSn, at 1.7 and 2.6 times the measured."}, "notes": ["BoltzTraP2 interpolated the bands from 2119 irreducible k-points. The sums over the Fermi surface are at 300 K, without spin–orbit coupling. The plasma frequency is Drude's, unscreened. All electrons are taken to have one mean free path λ, which isn't calculated. Correlations that make electrons heavier are left out."], "values": {"plasma_frequency_eV": 3.38, "rms_fermi_velocity_1e5_m_per_s": 4.38, "resistivity_times_mean_free_path_1e-16_ohm_m2": 21.4, "lowest_plasma_frequency_eV": 2.59, "highest_plasma_frequency_eV": 3.91, "resistivity_times_mean_free_path_along_best_axis_1e-16_ohm_m2": 17.5, "resistivity_times_mean_free_path_along_worst_axis_1e-16_ohm_m2": 31.2}, "structure": {"cell": {"a": 17.177, "b": 4.333, "c": 5.59, "beta": 101.08}, "sites": [["Y", "4i", 0.1724, 0, 0.8179], ["Y", "4i", 0.3898, 0, 0.7341], ["Pt", "2a", 0, 0, 0], ["Pt", "4i", 0.2307, 0, 0.3375], ["Pt", "4i", 0.4408, 0, 0.266], ["Zn", "2c", 0, 0, 0.5]], "relaxed_in": "r²SCAN", "starting_structure": "a guess, made by putting other elements into another crystal's structure, and relaxing or resizing it with learned potentials"}, "ground_state": {"method": "r²SCAN", "program": "dft", "energy_above_hull_meV_per_atom": 7, "magnetic_order": "none"}, "notes_on_the_results": {"notes": ["The plasma frequency is 3.91 eV along b, 3.49 at 7° from c and 2.59 at 7° from the normal to the bc plane, with a root mean square of 3.38. On their own k-mesh, these sums have 0.46 states per eV and atom at the Fermi level.", "The resistivity times λ is 17.5 × 10⁻¹⁶ Ω m² along b, 19.5 at 5° from c and 31.2 at 5° from the normal to the bc plane, with a harmonic mean of 21.4."]}, "run_times": {"this_property": ["r²SCAN single point with band energies, 8 runs (10 atoms, 240 k-points): from 14 s (bands at 112 k-points) to 30 s (bands at 1,059 k-points) on 16 vCPUs (AMD EPYC), summing to 2.9 min.", "BoltzTraP2, band interpolation and Boltzmann transport, 4 runs (10 atoms, 5 bands): from 3 s (112 irreducible k-points) to 23 s (2,119 irreducible k-points) on 4 vCPUs (AMD EPYC), summing to 34 s.", "Together these used 49 vCPU-minutes."]}}